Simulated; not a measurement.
{"subject": "Diffusion of H along the Σ3 (112)[1-10] symmetric tilt boundary of Al (fcc)", "series": ["Solutes and the host's own atoms diffusing along the Σ3 (112)[1-10] symmetric tilt boundary of Al (fcc), in which the moving element changes", "Diffusion of H along grain boundaries of Al (fcc), in which the boundary changes", "Diffusion of H along the Σ3 (112)[1-10] symmetric tilt boundary of metals, in which the host changes"], "method": "Plane-wave PAW r²SCAN, at a cutoff of 510 eV, with no spin–orbit coupling, zero-point energy, tunnelling or entropy. The periodic cell has 128 sites and one defect, 8.9 Å from its images. Its size is fixed, as are the atoms at its second boundary, 13.4 Å away. The perfect crystal's cell has 108 sites, and meshes that are about as dense. A learned potential proposed the defect's forms and the hops between them, some of several atoms at once, within about 4.5 Å of the boundary. An optimiser of ours then relaxed on r²SCAN's forces the forms that might be lowest, and the forms and saddles of the lowest routes, aiming at 0.03 eV/Å, on 4 k-points and with a Gaussian smearing of 0.25 eV. Those runs had no spin. Hops in which atoms pass from site to site in a ring round the cell were left out. Each relaxed hop was traced from end to end, in steps that move no atom by more than about 0.7 Å, so a short one may have no points but its ends and its top. No frequencies were calculated. Each energy is a single point on 26 k-points, with a search for lower electronic states, extrapolated from a smearing of 0.15 eV. There the program solves a few k-points and interpolates to the rest, and the search's trials take a coarser mesh. The other methods are such single points on r²SCAN's deciding structures, on 26 k-points, scaled to their own volume of Al: PBEsol (480 eV, lengths × 1.0048) and RPBE (480 eV, lengths × 1.0177). Lengths, charges and moments are r²SCAN's. A route is a chain of hops that carries H on without end, at least partly along the named direction, and its migration barrier is its highest point over that defect's lowest form. Each activation energy counts from the lowest state in its own cell, so where the boundary binds the mover it can have a higher one than the crystal and still carry more. An activation energy adds the cost of forming that defect from the lowest state of H in the same cell, with the host's atoms taken from or given to the perfect crystal. H was made to travel only as an interstitial.", "known_errors": "In random cases without a gap, a second search, twice as hard and on another potential, changed the easiest direction's value by 0.03 eV on average (2% of the mean value), and by over 0.1 eV in 4 of 32, and the other direction's by 0.02 eV on average (1% of the mean value), and by over 0.1 eV in 3 of 32. In tests, mostly of metals' grain boundaries, a new search in a cell of about twice the area changed the easiest direction's value by 0.15 eV on average (8% of the mean value), and by over 0.1 eV in 7 of 12, and the other direction's by 0.13 eV on average (6% of the mean value), and by over 0.1 eV in 3 of 11. One ordered boundary or interface at 0 K isn't a real one, which is more disordered and has many routes.", "lab_check": "This sort missed its lab check, of activation energies in metals. Differences between guests in one metal were off by 0.41 eV, or 148% of their measured size. Differences between metals' self-diffusion were off by 0.50 eV, or 54% of their measured size. Most guests' measurements are of the triple product, which includes segregation, and were compared with the route's top over the guest in the perfect crystal. The median of three of our higher-energy boundaries stood for a polycrystal. Each was taken in its easiest direction, though a real polycrystal needs the harder ones too.", "clean_boundary": {"method": "r²SCAN", "crystal": "fcc", "sigma": 3, "disorientation_deg": 60.0, "energy_J_m2": 0.508, "excess_volume_A": 0.34, "work_of_separation_J_m2": 1.65, "roomiest_hole_radius_A": 2.2, "roomiest_hole_radius_in_the_bulk_A": 2.0, "repeat_in_coincidence_cells": 1, "found_by": "A search of 2,424 trials on interatomic potentials, ranked by the learned PET-MAD, varied the grains' slide, the boundary's number of atoms and its repeat, at the crystal's composition. r²SCAN relaxed the lowest candidates, and this is the lowest of those that ended soundly, or the simplest that ties with it."}, "in_the_perfect_crystal": [{"defect": "H on a site", "searched": {"PET-MAD": {"starts": 5, "forms": 1}, "r²SCAN": {"forms": 1}}, "forms": [{"form": "A", "H": {"neighbours_A": {"Al": [1.84, 1.84, 1.84]}, "next_atom_beyond_those_A": 3.19, "Voronoi_volume_A3": 13.8, "from_the_nearest_Al_site_A": 1.54}, "over_the_lowest_form_eV": {"r²SCAN": 0.0}}], "lowest_form_over_the_lowest_state_of_H_here_eV": {"r²SCAN": 0.32, "PBEsol": 0.42, "RPBE": 0.3}}, {"defect": "H as an interstitial", "searched": {"PET-MAD": {"starts": 23, "forms": 2, "paths": 7}, "r²SCAN": {"forms": 2, "paths": 2, "further_tops_looked_at": 1}}, "forms": [{"form": "A", "H": {"neighbours_A": {"Al": [1.84, 1.85, 1.85, 1.85]}, "next_atom_beyond_those_A": 3.3, "Voronoi_volume_A3": 9.8}, "over_the_lowest_form_eV": {"r²SCAN": 0.0}}], "lowest_form_over_the_lowest_state_of_H_here_eV": {"r²SCAN": 0.0, "PBEsol": 0.0, "RPBE": 0.0}, "main_hops": [{"hop": 1, "between_forms": ["A", "A"], "atoms_that_move_A": [["H", 1.99]], "H_at_the_top": {"neighbours_A": {"Al": [1.78, 1.78, 1.78]}, "next_atom_beyond_those_A": 2.59, "Voronoi_volume_A3": 9.3}, "top_over_its_two_ends_eV": {"r²SCAN": [0.21, 0.21]}, "top_over_the_lowest_form_eV": {"r²SCAN": 0.21}}], "lowest_route_in_any_direction": {"hops_in_a_repeat": 2, "repeat_A": 2.83, "highest_hop": 1, "migration_barrier_eV": {"r²SCAN": 0.21, "PBEsol": 0.17, "RPBE": 0.18}}}], "at_the_boundary": [{"defect": "H on a site", "searched": {"PET-MAD": {"starts": 26, "forms": 13}, "r²SCAN": {"forms": 4}}, "forms": [{"form": "A", "H": {"height_A": 1.36, "neighbours_A": {"Al": [1.77, 1.79]}, "next_atom_beyond_those_A": 2.48, "Voronoi_volume_A3": 14.0, "from_the_nearest_Al_site_A": 1.68}, "over_the_lowest_form_eV": {"r²SCAN": 0.0}}, {"form": "B", "H": {"height_A": 0.45, "neighbours_A": {"Al": [1.75, 1.78]}, "next_atom_beyond_those_A": 2.65, "Voronoi_volume_A3": 15.0, "from_the_nearest_Al_site_A": 1.66}, "over_the_lowest_form_eV": {"r²SCAN": 0.1}}], "lowest_form_over_the_lowest_state_of_H_here_eV": {"r²SCAN": 0.43, "PBEsol": 0.42, "RPBE": 0.35}}, {"defect": "H as an interstitial", "searched": {"PET-MAD": {"starts": 85, "forms": 26, "paths": 259}, "r²SCAN": {"forms": 6, "paths": 5, "further_tops_looked_at": 28}}, "forms": [{"form": "A", "H": {"height_A": 0.47, "neighbours_A": {"Al": [1.75, 1.86, 1.89]}, "next_atom_beyond_those_A": 2.73, "Voronoi_volume_A3": 11.8}, "over_the_lowest_form_eV": {"r²SCAN": 0.0}}, {"form": "B", "H": {"height_A": 0.64, "neighbours_A": {"Al": [1.79, 1.86]}, "next_atom_beyond_those_A": 2.39, "Voronoi_volume_A3": 12.2}, "over_the_lowest_form_eV": {"r²SCAN": 0.03}}, {"form": "C", "H": {"height_A": 0.41, "neighbours_A": {"Al": [1.81, 1.85, 1.86]}, "next_atom_beyond_those_A": 2.7, "Voronoi_volume_A3": 11.5}, "over_the_lowest_form_eV": {"r²SCAN": 0.07}}, {"form": "D", "H": {"height_A": 1.43, "neighbours_A": {"Al": [1.8, 1.8, 1.9]}, "next_atom_beyond_those_A": 2.72, "Voronoi_volume_A3": 11.3}, "over_the_lowest_form_eV": {"r²SCAN": 0.08}}, {"form": "E", "H": {"height_A": 0.07, "neighbours_A": {"Al": [1.78, 1.8, 1.81]}, "next_atom_beyond_those_A": 2.83, "Voronoi_volume_A3": 10.8}, "over_the_lowest_form_eV": {"r²SCAN": 0.19}}], "lowest_form_over_the_lowest_state_of_H_here_eV": {"r²SCAN": 0.0, "PBEsol": 0.0, "RPBE": 0.0}, "main_hops": [{"hop": 1, "between_forms": ["B", "C"], "atoms_that_move_A": [["H", 1.65]], "H_at_the_top": {"height_A": 0.6, "neighbours_A": {"Al": [1.83, 1.87]}, "next_atom_beyond_those_A": 2.16, "Voronoi_volume_A3": 11.3, "Bader_charge_e": -1.02}, "top_over_its_two_ends_eV": {"r²SCAN": [0.1, 0.06]}, "top_over_the_lowest_form_eV": {"r²SCAN": 0.13}}, {"hop": 2, "between_forms": ["C", "D"], "atoms_that_move_A": [["H", 2.04]], "H_at_the_top": {"height_A": 0.97, "neighbours_A": {"Al": [1.94, 2.0, 2.11, 2.27, 2.36]}, "next_atom_beyond_those_A": 2.76, "Voronoi_volume_A3": 11.0, "Bader_charge_e": -0.96}, "top_over_its_two_ends_eV": {"r²SCAN": [0.09, 0.09]}, "top_over_the_lowest_form_eV": {"r²SCAN": 0.16}}, {"hop": 3, "between_forms": ["A", "E"], "atoms_that_move_A": [["H", 1.81]], "H_at_the_top": {"height_A": 0.33, "neighbours_A": {"Al": [1.82, 1.96, 2.17, 2.32]}, "next_atom_beyond_those_A": 2.58, "Voronoi_volume_A3": 10.9}, "top_over_its_two_ends_eV": {"r²SCAN": [0.27, 0.08]}, "top_over_the_lowest_form_eV": {"r²SCAN": 0.27}}, {"hop": 4, "between_forms": ["E", "D"], "atoms_that_move_A": [["H", 2.4]], "H_at_the_top": {"height_A": 0.66, "neighbours_A": {"Al": [1.86, 1.96, 2.05, 2.27, 2.37, 2.46]}, "next_atom_beyond_those_A": 3.28, "Voronoi_volume_A3": 10.5}, "top_over_its_two_ends_eV": {"r²SCAN": [0.09, 0.21]}, "top_over_the_lowest_form_eV": {"r²SCAN": 0.29}}, {"hop": 5, "between_forms": ["A", "C"], "atoms_that_move_A": [["H", 2.84]], "H_at_the_top": {"height_A": 0.75, "neighbours_A": {"Al": [1.78, 1.91, 2.21, 2.32, 2.35]}, "next_atom_beyond_those_A": 2.74, "Voronoi_volume_A3": 10.3, "Bader_charge_e": -1.06}, "top_over_its_two_ends_eV": {"r²SCAN": [0.29, 0.22]}, "top_over_the_lowest_form_eV": {"r²SCAN": 0.29}}], "lowest_route_along_[1-10]": {"hops_in_a_repeat": 2, "repeat_A": {"[1-10]": 2.82, "[11-1]": 0.0}, "highest_hop": 1, "migration_barrier_eV": {"r²SCAN": 0.13, "PBEsol": 0.04, "RPBE": 0.09}}, "lowest_route_along_[11-1]": {"hops_in_a_repeat": 4, "repeat_A": {"[1-10]": 2.82, "[11-1]": 6.92}, "highest_hop": 5, "migration_barrier_eV": {"r²SCAN": 0.29, "PBEsol": 0.19, "RPBE": 0.26}}}], "result": {"in the perfect crystal": {"carried_in_r²SCAN_by": "H as an interstitial", "activation_energy_eV": {"r²SCAN": 0.21, "PBEsol": 0.17, "RPBE": 0.18}}, "along [1-10]": {"carried_in_r²SCAN_by": "H as an interstitial", "activation_energy_eV": {"r²SCAN": 0.13, "PBEsol": 0.04, "RPBE": 0.09}}, "along [11-1]": {"carried_in_r²SCAN_by": "H as an interstitial", "activation_energy_eV": {"r²SCAN": 0.29, "PBEsol": 0.19, "RPBE": 0.26}}, "segregation_energy_eV_negative_if_bound": {"r²SCAN": -0.34, "PBEsol": -0.23, "RPBE": -0.25}, "easiest_top_over_the_lowest_state_in_the_perfect_crystal_eV": {"r²SCAN": -0.21, "PBEsol": -0.19, "RPBE": -0.16}, "easiest_direction_less_the_perfect_crystal_eV": {"r²SCAN": -0.09, "PBEsol": -0.13, "RPBE": -0.09}, "agreement": "The methods agree on the sign. In r²SCAN, PBEsol and RPBE the activation energy is lower along the boundary. They span 0.04 eV, or 31% of the largest.", "with_the_segregation_energy_counted": {"about": "That difference plus the segregation energy is the change in the activation energy of the flux of H, while it's dilute and in equilibrium with the perfect crystal. A strongly bound one soon fills its sites, and then gains less.", "easiest_direction_less_the_perfect_crystal_eV": {"r²SCAN": -0.43, "PBEsol": -0.36, "RPBE": -0.34}, "agreement": "The methods agree on the sign. In r²SCAN, PBEsol and RPBE that flux has a lower activation energy along the boundary. They span 0.09 eV, or 21% of the largest."}, "log10_rates": {"about": "The common logarithm of (kT/h) exp(−E/kT), per second, with that activation energy as E. The prefactor is assumed, and entropies and correlation are left out, so it may be off by a few powers of ten.", "at_100_C": {"easiest direction": {"r²SCAN": 11.1, "PBEsol": 12.4, "RPBE": 11.7, "spread": 1.3}, "perfect crystal": {"r²SCAN": 10.1, "PBEsol": 10.6, "RPBE": 10.5, "spread": 0.5}}, "at_400_C": {"easiest direction": {"r²SCAN": 12.2, "PBEsol": 12.8, "RPBE": 12.5, "spread": 0.6}, "perfect crystal": {"r²SCAN": 11.6, "PBEsol": 11.9, "RPBE": 11.8, "spread": 0.3}}}}, "structures": {"of": "H as an interstitial, at the boundary, relaxed in r²SCAN", "cell_A": [[5.6493, 6.9189, 0.0], [-5.6493, 6.9189, 0.0], [0.0, 0.0, 26.7754]], "boundary_at_z_A": 13.39, "symbols": "Al Al Al Al Al Al Al Al Al Al Al Al Al Al Al Al Al Al Al Al Al Al Al Al Al Al Al Al Al Al Al Al Al Al Al Al Al Al Al Al Al Al Al Al Al Al Al Al Al Al Al Al Al Al Al Al Al Al Al Al Al Al Al Al Al Al Al Al Al Al Al Al Al Al Al Al Al Al Al Al Al Al Al Al Al Al Al Al Al Al Al Al Al Al Al Al Al Al Al Al Al Al Al Al Al Al Al Al Al Al Al Al Al Al Al Al Al Al Al Al Al Al Al Al Al Al Al Al H", "lowest_form_A": [[-0.71, 11.77, 0.65], [-2.12, 9.58, 1.68], [-2.12, 13.43, 25.64], [-0.71, 8.85, 26.27], [2.12, 4.85, 0.65], [0.71, 2.66, 1.68], [0.71, 6.51, 25.64], [2.12, 1.93, 26.27], [2.12, 11.77, 0.65], [0.71, 9.58, 1.68], [0.71, 13.43, 25.64], [2.12, 8.85, 26.27], [4.94, 11.77, 0.65], [3.53, 9.58, 1.68], [3.53, 13.43, 25.64], [4.94, 8.85, 26.27], [-0.7, 7.25, 2.19], [-2.12, 11.92, 3.14], [-0.7, 9.61, 4.04], [-2.12, 7.3, 4.73], [-0.71, 11.93, 5.58], [-2.13, 9.61, 6.43], [-0.72, 7.31, 7.21], [-2.13, 11.93, 8.03], [-0.72, 9.62, 8.85], [-2.13, 7.3, 9.66], [-0.74, 11.94, 10.47], [-2.14, 9.61, 11.25], [-0.72, 7.32, 12.16], [-2.15, 12.05, 12.91], [-2.15, 8.74, 14.11], [-0.74, 11.09, 15.06], [-2.15, 13.44, 15.66], [-0.73, 8.77, 16.56], [-2.15, 11.1, 17.44], [-0.73, 13.42, 18.16], [-2.14, 8.79, 19.0], [-0.72, 11.12, 19.85], [-2.13, 13.43, 20.65], [-0.72, 8.82, 21.45], [-2.12, 11.13, 22.28], [-0.71, 13.44, 23.12], [-2.12, 8.82, 23.87], [-0.7, 11.14, 24.7], [2.12, 0.33, 2.19], [0.7, 5.0, 3.14], [2.12, 2.69, 4.04], [0.7, 0.38, 4.73], [2.11, 5.01, 5.59], [0.7, 2.69, 6.44], [2.11, 0.39, 7.21], [0.69, 5.0, 8.03], [2.1, 2.7, 8.85], [0.69, 0.4, 9.68], [2.1, 5.02, 10.46], [0.69, 2.72, 11.3], [2.09, 0.41, 12.16], [0.69, 5.03, 12.9], [0.69, 1.97, 14.04], [2.09, 4.18, 15.06], [0.68, 6.51, 15.64], [2.09, 1.85, 16.56], [0.68, 4.18, 17.43], [2.09, 6.5, 18.16], [0.68, 1.88, 19.0], [2.1, 4.2, 19.85], [0.7, 6.51, 20.65], [2.1, 1.9, 21.45], [0.7, 4.21, 22.28], [2.12, 6.52, 23.12], [0.7, 1.91, 23.87], [2.12, 4.22, 24.7], [2.12, 7.25, 2.19], [0.7, 11.92, 3.14], [2.12, 9.6, 4.04], [0.7, 7.3, 4.74], [2.12, 11.92, 5.59], [0.7, 9.61, 6.44], [2.11, 7.31, 7.22], [0.69, 11.92, 8.03], [2.1, 9.62, 8.87], [0.69, 7.32, 9.68], [2.09, 11.93, 10.47], [0.68, 9.64, 11.3], [2.08, 7.37, 12.16], [0.66, 11.94, 12.9], [0.66, 8.89, 14.04], [2.08, 11.09, 15.05], [0.68, 13.43, 15.64], [2.08, 8.78, 16.54], [0.67, 11.1, 17.43], [2.09, 13.41, 18.18], [0.69, 8.79, 19.0], [2.1, 11.12, 19.85], [0.69, 13.43, 20.65], [2.1, 8.82, 21.45], [0.7, 11.13, 22.28], [2.12, 13.44, 23.12], [0.7, 8.82, 23.87], [2.12, 11.14, 24.7], [4.94, 7.25, 2.19], [3.53, 11.92, 3.14], [4.94, 9.6, 4.04], [3.53, 7.29, 4.73], [4.94, 11.93, 5.59], [3.52, 9.61, 6.44], [4.93, 7.31, 7.22], [3.52, 11.92, 8.03], [4.93, 9.62, 8.87], [3.51, 7.32, 9.68], [4.93, 11.93, 10.47], [3.51, 9.65, 11.31], [4.93, 7.37, 12.16], [3.5, 11.93, 12.89], [3.5, 8.88, 14.05], [4.92, 11.09, 15.05], [3.5, 13.38, 15.71], [4.92, 8.78, 16.54], [3.5, 11.09, 17.43], [4.92, 13.41, 18.18], [3.51, 8.79, 19.0], [4.92, 11.12, 19.85], [3.52, 13.43, 20.65], [4.93, 8.82, 21.45], [3.53, 11.13, 22.28], [4.94, 13.44, 23.12], [3.53, 8.83, 23.87], [4.95, 11.14, 24.7], [3.52, 3.24, 12.91]], "top_of_the_easiest_route_A": [[-0.71, 11.77, 0.65], [-2.12, 9.58, 1.68], [-2.12, 13.43, 25.64], [-0.71, 8.85, 26.27], [2.12, 4.85, 0.65], [0.71, 2.66, 1.68], [0.71, 6.51, 25.64], [2.12, 1.93, 26.27], [2.12, 11.77, 0.65], [0.71, 9.58, 1.68], [0.71, 13.43, 25.64], [2.12, 8.85, 26.27], [4.94, 11.77, 0.65], [3.53, 9.58, 1.68], [3.53, 13.43, 25.64], [4.94, 8.85, 26.27], [-0.71, 7.24, 2.2], [-2.12, 11.91, 3.14], [-0.71, 9.59, 4.04], [-2.13, 7.27, 4.75], [-0.72, 11.9, 5.59], [-2.14, 9.58, 6.45], [-0.73, 7.27, 7.23], [-2.15, 11.88, 8.04], [-0.74, 9.57, 8.88], [-2.14, 7.26, 9.7], [-0.75, 11.87, 10.46], [-2.16, 9.57, 11.32], [-0.75, 7.29, 12.25], [-2.16, 11.88, 12.88], [-2.1, 8.96, 14.06], [-0.72, 11.18, 15.07], [-2.13, 13.5, 15.6], [-0.7, 8.85, 16.54], [-2.14, 11.16, 17.43], [-0.72, 13.47, 18.15], [-2.12, 8.84, 18.99], [-0.71, 11.16, 19.84], [-2.12, 13.46, 20.64], [-0.71, 8.85, 21.44], [-2.12, 11.16, 22.28], [-0.71, 13.46, 23.12], [-2.12, 8.84, 23.87], [-0.7, 11.15, 24.7], [2.12, 0.32, 2.2], [0.7, 4.99, 3.14], [2.11, 2.66, 4.04], [0.7, 0.36, 4.75], [2.1, 4.98, 5.6], [0.69, 2.66, 6.45], [2.1, 0.35, 7.23], [0.68, 4.96, 8.04], [2.09, 2.66, 8.88], [0.67, 0.34, 9.69], [2.08, 4.96, 10.47], [0.67, 2.65, 11.31], [2.07, 0.36, 12.17], [0.67, 4.96, 12.88], [0.64, 2.08, 14.02], [2.09, 4.23, 15.06], [0.7, 6.58, 15.61], [2.11, 1.93, 16.56], [0.69, 4.24, 17.43], [2.11, 6.55, 18.14], [0.7, 1.92, 18.99], [2.11, 4.24, 19.84], [0.71, 6.54, 20.64], [2.11, 1.93, 21.44], [0.71, 4.24, 22.28], [2.12, 6.54, 23.12], [0.71, 1.92, 23.87], [2.12, 4.23, 24.7], [2.11, 7.24, 2.2], [0.7, 11.91, 3.14], [2.11, 9.58, 4.04], [0.7, 7.27, 4.75], [2.11, 11.9, 5.59], [0.69, 9.57, 6.45], [2.1, 7.27, 7.24], [0.68, 11.88, 8.03], [2.09, 9.57, 8.87], [0.68, 7.26, 9.71], [2.08, 11.88, 10.45], [0.66, 9.57, 11.3], [2.08, 7.3, 12.24], [0.66, 11.85, 12.85], [0.7, 8.98, 14.04], [2.09, 11.18, 15.07], [0.7, 13.5, 15.64], [2.11, 8.84, 16.53], [0.69, 11.15, 17.44], [2.11, 13.47, 18.17], [0.7, 8.84, 18.99], [2.11, 11.16, 19.85], [0.7, 13.46, 20.64], [2.11, 8.85, 21.44], [0.71, 11.16, 22.28], [2.12, 13.46, 23.12], [0.71, 8.84, 23.87], [2.13, 11.15, 24.7], [4.94, 7.24, 2.2], [3.53, 11.91, 3.14], [4.94, 9.59, 4.04], [3.52, 7.27, 4.74], [4.93, 11.9, 5.6], [3.51, 9.58, 6.45], [4.92, 7.27, 7.23], [3.51, 11.88, 8.04], [4.91, 9.57, 8.88], [3.5, 7.26, 9.71], [4.91, 11.88, 10.47], [3.49, 9.58, 11.3], [4.88, 7.29, 12.21], [3.49, 11.87, 12.87], [3.5, 8.96, 14.04], [4.91, 11.18, 15.08], [3.54, 13.49, 15.66], [4.93, 8.84, 16.52], [3.51, 11.15, 17.44], [4.94, 13.47, 18.16], [3.52, 8.84, 18.99], [4.94, 11.16, 19.84], [3.53, 13.46, 20.64], [4.94, 8.85, 21.44], [3.53, 11.16, 22.28], [4.95, 13.46, 23.12], [3.53, 8.84, 23.87], [4.95, 11.15, 24.7], [-3.92, 7.52, 13.99]]}, "run_times": ["search for forms and paths on the learned potential PET-MAD, 14 runs (108 to 129 atoms): 2 to 1,530 s each on 8 vCPUs (AMD EPYC, Intel Xeon).", "search for forms and paths on the learned potential PET-MAD (129 atoms): 1,539 s on 16 vCPUs (Intel Xeon).", "force constants on the learned potential PET-MAD, from which DFT's optimiser starts, 7 runs (128 to 129 atoms): 57 to 254 s each on 8 vCPUs (AMD EPYC, Intel Xeon).", "r²SCAN relaxations of forms, paths and saddles in the DFT code, 11 runs (128 to 129 atoms): 8 to 123 s each on one H100.", "r²SCAN single point, with a search for lower electronic states, in the DFT code, 13 runs (128 to 129 atoms): 18 to 27 s each on one H100.", "PBEsol stresses of the perfect crystal, for its lattice, in the DFT code (1 atoms): 4 s on 16 vCPUs (AMD EPYC).", "PBEsol single point, with a search for lower electronic states, in the DFT code, 7 runs (128 to 129 atoms): 15 to 22 s each on one H100.", "RPBE stresses of the perfect crystal, for its lattice, in the DFT code (1 atoms): 4 s on 16 vCPUs (AMD EPYC).", "RPBE single point, with a search for lower electronic states, in the DFT code, 7 runs (128 to 129 atoms): 15 to 19 s each on one H100.", "r²SCAN relaxations of forms, paths and saddles in the DFT code, 4 runs (108 to 109 atoms): 53 to 282 s each on 8 vCPUs (AMD EPYC).", "r²SCAN single point, with a search for lower electronic states, in the DFT code (108 atoms): 115 s on 16 vCPUs (AMD EPYC).", "PBEsol single point, with a search for lower electronic states, in the DFT code (108 atoms): 13 s on one H200.", "RPBE single point, with a search for lower electronic states, in the DFT code (108 atoms): 16 s on one H200.", "r²SCAN single point, with a search for lower electronic states, in the DFT code, 3 runs (108 to 109 atoms): 123 to 138 s each on 8 vCPUs (AMD EPYC).", "PBEsol single point, with a search for lower electronic states, in the DFT code, 3 runs (108 to 109 atoms): 55 to 62 s each on 8 vCPUs (AMD EPYC).", "RPBE single point, with a search for lower electronic states, in the DFT code, 3 runs (108 to 109 atoms): 65 to 79 s each on 8 vCPUs (AMD EPYC)."]}